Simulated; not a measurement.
{"property": "segregation of a dopant, solute or vacancy to a planar fault", "host": "GaSb", "host_structure": "zinc-blende", "fault": "coherent twin boundary on (1 1 1)", "guest": "N on a site of Sb, neutral", "series": ["Guests on sites of Sb at the coherent twin boundary on (1 1 1) in zinc-blende GaSb"], "definition": "A segregation energy is that of the cell with the guest at a site, less that with it at the reference, 8.4 Å from the fault's middle. A negative one means that the fault binds the guest. The twin is a rotated one, which keeps the crystal's polarity. The record is for this charge alone, which needn't be the stable one.", "method": "r²SCAN, with plane waves and PAW, in a fixed periodic cell of 240 sites, in which the faults lie 18 Å apart and the guest 15.0 Å from its images. The learned potential PET-MAD, which knows no charge, relaxed 20 starts, with the guest or its neighbours pushed off each site. r²SCAN relaxed every atom, from each ideal site, shaken and without symmetry. The plane waves faded out smoothly about a cutoff of 510 eV, with Gaussian smearing of 0.01 eV, and energies are taken to zero width. The k-mesh was 2×2×1, shifted off Γ. The DFT code's search for lower electronic states ran on each final structure, and included magnetic ones. HSE06 and PBEsol repeated the main sites as single points on r²SCAN's structures, at 480 and 480 eV. The structures were scaled by 0.997 for PBEsol, which brings the pure host to that functional's own volume. There is no spin–orbit coupling, and no vibration or temperature. Neighbours are listed out to 3.24 Å, or to 1.22 times the nearest one's distance if that is more.", "known_errors": "No segregation energy has been checked against a measurement. Wider or longer cells moved ten guests' energies by 0.003 eV (3%) on average, and at most by 0.019. A search with about three times the starts, and harder shakes, changed one of 32 cases drawn at random by over 0.01 eV: an interstitial H, by 0.08. None of those guests had a lone pair.", "segregation_energy_on_the_site_nearest_the_fault's_middle_eV": {"r2SCAN": 0.02, "HSE06": 0.007, "PBEsol": 0.003}, "agreement": "A method is within 0.01 of zero, so the sign is unsure. They span 0.017, or 170% of their mean size.", "lowest_site_near_the_fault": {"height_ang": -2.22, "segregation_energy_eV": {"r2SCAN": 0.0, "HSE06": -0.002, "PBEsol": -0.002}}, "sites": [{"height_ang": 1.34, "segregation_energy_eV": {"r2SCAN": 0.02, "HSE06": 0.007, "PBEsol": 0.003}, "r2SCAN": {"without_the_guest": {"stacking": "hexagonal", "neighbours_ang": "3 Ga at 2.656, 1 Ga at 2.672", "bader_charge_e": -0.38}, "neighbours_ang": "3 Ga at 2.087, 1 Ga at 2.100", "move_off_the_site_ang": 0.01, "bader_charge_e": -1.48, "gap_on_a_mesh_that_misses_the_band_edges_eV": 0.65}}, {"height_ang": -2.22, "segregation_energy_eV": {"r2SCAN": 0.0, "HSE06": -0.002, "PBEsol": -0.002}, "r2SCAN": {"without_the_guest": {"stacking": "cubic", "neighbours_ang": "4 Ga at 2.656", "bader_charge_e": -0.38}, "neighbours_ang": "1 Ga at 2.083, 3 Ga at 2.091", "move_off_the_site_ang": 0.01, "bader_charge_e": -1.47, "gap_on_a_mesh_that_misses_the_band_edges_eV": 0.63}}, {"height_ang": 4.88, "segregation_energy_eV": {"r2SCAN": 0.008}, "r2SCAN": {"without_the_guest": {"stacking": "cubic", "neighbours_ang": "4 Ga at 2.654", "bader_charge_e": -0.38}, "neighbours_ang": "1 Ga at 2.085, 3 Ga at 2.092", "move_off_the_site_ang": 0.0, "bader_charge_e": -1.47, "gap_on_a_mesh_that_misses_the_band_edges_eV": 0.64}}, {"height_ang": -5.76, "segregation_energy_eV": {"r2SCAN": -0.003}, "r2SCAN": {"without_the_guest": {"stacking": "cubic", "neighbours_ang": "4 Ga at 2.655", "bader_charge_e": -0.38}, "neighbours_ang": "1 Ga at 2.085, 3 Ga at 2.092", "move_off_the_site_ang": 0.0, "bader_charge_e": -1.47, "gap_on_a_mesh_that_misses_the_band_edges_eV": 0.64}}, {"height_ang": 8.42, "role": "the reference", "stands_at_eV": 0.0, "r2SCAN": {"without_the_guest": {"stacking": "cubic", "neighbours_ang": "4 Ga at 2.655", "bader_charge_e": -0.38}, "neighbours_ang": "1 Ga at 2.085, 3 Ga at 2.092", "move_off_the_site_ang": 0.0, "bader_charge_e": -1.47, "gap_on_a_mesh_that_misses_the_band_edges_eV": 0.64}}], "change_in_the_fault's_energy_for_each_percent_of_those_sites_mJ_per_m2": {"about": "It's an estimate for dilute guests spread at random, with no segregation. One part sums the energies on the 3 atomic planes of Sb nearest the fault, and is uncertain by about 0.1, from the reference alone. The other is from the fault's own stress, as each per cent changes the lattice by −0.271%, taken as alike along all axes.", "r2SCAN": -0.5, "its_parts": {"from_the_sites": 0.3, "from_the_lattice": -0.8}}, "relaxation_volume_at_the_reference_from_the_cell's_pressure_r2SCAN_ang3": -46.9, "clean_fault_r2SCAN": {"energy_mJ_per_m2": 21.5, "expansion_along_the_normal_ang": 0.014, "volume_for_each_site_ang3": 28.85}, "perfect_crystal_r2SCAN": {"space_group": "F-43m (216)", "unstrained_cell_to_which_the_indices_refer": {"a_ang": 6.132, "b_ang": 6.132, "c_ang": 6.132, "alpha": 90.0, "beta": 90.0, "gamma": 90.0}, "bulk_modulus_at_fixed_shape_and_sites_GPa": 54, "unstrained_gap_eV": 0.42}, "structures_r2SCAN": {"about": "The atoms are those nearest the guest, in Å from it, with z along the fault's normal.", "cell_ang": [[13.009, -7.511, 0.0], [0.0, 15.021, 0.0], [0.0, 0.0, 35.433]], "at_a_height_of_1.34_ang": ["N 0.000 0.000 0.000", "Ga 1.705 0.985 0.688", "Ga 0.000 -1.970 0.689", "Ga -1.706 0.985 0.689", "Ga 0.001 0.001 -2.100", "Sb 0.001 -2.404 3.392", "Sb -2.082 1.204 3.392", "Sb 2.084 1.204 3.391", "Sb -2.105 -3.612 -0.009", "Sb 4.181 -0.016 -0.009", "Sb -4.181 -0.016 -0.009", "Sb 2.077 3.630 -0.009", "Sb 2.106 -3.613 -0.009", "Sb -2.076 3.631 -0.009", "Sb 2.097 1.210 -3.414", "Sb 0.001 -2.419 -3.414", "Sb -2.095 1.211 -3.414"], "at_the_reference": ["N 0.000 0.000 0.000", "Ga -0.002 -0.001 -2.085", "Ga 1.708 0.986 0.695", "Ga -0.001 -1.973 0.695", "Ga -1.710 0.987 0.695", "Sb 2.089 -1.207 -3.393", "Sb -0.001 2.413 -3.393", "Sb -2.092 -1.208 -3.393", "Sb 0.000 -2.404 3.402", "Sb 2.084 1.203 3.401", "Sb -2.082 1.203 3.402", "Sb 2.087 3.626 -0.001", "Sb 4.184 -0.005 -0.001", "Sb -2.098 -3.620 0.000", "Sb -4.184 -0.006 0.000", "Sb 2.097 -3.621 -0.001", "Sb -2.088 3.627 -0.001"]}, "run_times": ["r²SCAN relaxation of the perfect crystal, in the DFT code (2 atoms): 9 s on 8 vCPUs (AMD EPYC).", "r²SCAN relaxation of a fault, with single points of it and of the perfect crystal, in the DFT code (20 atoms): 244 s on 16 vCPUs (Intel Xeon).", "a search of a guest's sites and forms on the learned potential PET-MAD (240 atoms): 82 s on 16 vCPUs (Intel Xeon).", "r²SCAN runs of the wide cell without a guest, in the DFT code, 2 runs (240 atoms): 153 to 748 s each on 16 vCPUs (AMD EPYC, Intel Xeon).", "r²SCAN relaxation and single point of a guest at one site, in the DFT code, 5 runs (240 atoms): 46 to 55 s each on one H100.", "HSE06 single points on r²SCAN's structures, in the DFT code (240 atoms): 220 s on one H100.", "PBEsol search for the perfect crystal's volume, in the DFT code (2 atoms): 5 s on 8 vCPUs (AMD EPYC).", "PBEsol single points on r²SCAN's structures, in the DFT code, 3 runs (240 atoms): 26 s each on one H100."]}